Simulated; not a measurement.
{"subject": "A substitution in water: the Si–O bond of Si(OH)F₂–OH, attacked in water by water, with 3 further water molecules", "context": "The molecule can be a dissolved product of etching. The etchant is met in rinses and every aqueous bath. Clusters and etchants are crossed systematically, so this needn't be a workable etch, and one step's rate isn't a film's etch rate.", "cluster_smiles": "O[Si:1](F)(F)[OH:2]", "etchant_smiles": "[OH2:3]", "numbered_atoms": "1 is the centre, 2 leaves it, and 3 or an atom like it attacks. Protons on N, O, S and halogens are free to move, so the names are of the starting forms.", "total_charge": 0, "method": {"search": "A learned potential (OrbMol-v2), with a correction for the solvent that we fitted to DFT, searched at random for the complexes, intermediates and saddles, with protons passing directly or by way of the other molecules. It kept only paths on which the named etchant breaks the named bond, though a water may bind the centre too, and which leave the cluster's other bonds whole. So an attack by another of the molecules, on another bond or on a capping group may be faster. Most of that search ran on a quicker network that we taught to copy the potential, which then refined the lowest. All structures are closed shells, so no path by way of radicals, or of the solid's own electrons and holes, was searched.", "structures_and_vibrations": "B3LYP-D4 in PySCF, in a C-PCM continuum of water with SMD's radii (but at least 2 Å for metals), then converged the lowest candidates, followed each saddle downhill to both its ends by relaxations in short steps, and gave the vibrations, by differences of its forces. Its basis is def2-SVP on H to F, and def2-TZVP on heavier atoms without the main groups' f functions, with diffuse functions on N, chalcogens and halogens. Every structure, vibration and energy here is from DFT or beyond. ", "energies": "Final energies are single points by PySCF, in the def2-TZVPD basis with density fitting, in SMD's continuum of water at 25 °C, with SMD18's radii for Br and I and at least 2 Å for each metal. Elements past Kr have def2's scalar-relativistic core potentials, and there is no other relativity, no spin–orbit coupling and no counterpoise correction. The second continuum is C-PCM, with 1.2 times the van der Waals radii (1.32 Å for H, and at least 2.4 Å for metals) and no surface tensions. The values in a vacuum are on the same structures. There most ions with two or more negative charges don't bind their last electrons, which only the basis holds in. CCSD(T) is a composite estimate of its basis limit in a vacuum, with ωB97M-V's solvation energy added: Hartree–Fock in quadruple zeta, MP2's correlation extrapolated from triple and quadruple zeta (both by PySCF), and Psi4's DLPNO-CCSD(T) less its local MP2 in triple zeta, with its normal cut-offs, but for a tight one on pairs and looser ones on triples. The bases are jun-cc-pV(n+d)Z for H, B to F and Al to Cl, cc-pwCVnZ for the d block, and aug-cc-pwCVnZ less its highest diffuse shell for the heavier p block, with core potentials from Cu on. The d block's outer cores and the heavier p block's d shells are correlated, and other cores are frozen. On 14 small reactions of ours, the local approximation was 0.014 eV (0.6% of their mean size) from canonical CCSD(T) on average, and at most 0.04 eV (3%), and bound every complex a little too weakly.", "charges_and_bond_orders": "Charges, Wiberg's bond orders (both in intrinsic atomic orbitals) and frontier levels are ωB97M-V's in SMD. Atoms are numbered by their lines in that point's own structure, and angles are in degrees.", "free_energies": "A free energy adds to each method's energy the zero-point and thermal terms of a rigid rotor and harmonic oscillator, with Grimme's free-rotor entropy for soft modes, at 1 mol/L. Each state is the lowest arrangement that was found for it, with no symmetry number or entropy of conformers, so values are for one bond. Changes of conformer and of hydrogen bonds, the moves of protons away from an intermediate's centre or within the reactants' and products' complexes, and a metal's uptake of water are all taken to be fast.", "barriers_and_rates": "The barrier is the largest rise in free energy along the path, from the separate reactants, their complex, or any intermediate that is reached before that rise's top. B3LYP-D4, with estimated thermal terms, judges which minima off the path are so reached. But where such a minimum seemed deep enough to raise the barrier, and its way in lay within about 30 kJ/mol of that top, ωB97M-V at 25 °C settles it for all methods. Every method's barrier is along the path that is lowest by ωB97M-V, which needn't be its own lowest. Rates are Eyring's, with no tunnelling or recrossing. The continuum is that of pure water at 25 °C at every temperature, which is a rough stand-in for a hot or concentrated bath, and its own entropy is counted in the energy. Bringing molecules together costs a gas's entropy here, so a barrier from the separate reactants probably grows too fast with temperature, by roughly 15 kJ/mol in 100 K, and these rates give no reliable activation energy."}, "known_errors": "These calculations missed their check against measurements, in every method. On 31 measured rates of molecules in water, ωB97M-V's barriers are 13 kJ/mol (17%) off on average, which is over a hundredfold in rate. It orders 49 of 53 clearly different pairs of molecules' rates rightly, but its differences are about as far off as the measured ones are large. Against 19 etch rates of Si, Ge and their compounds, each taken as one site's barrier, it's 27 kJ/mol (30%) off, and orders only 16 of 21 clear pairs rightly, so it doesn't predict selectivities. Its 22 activation energies are 30 kJ/mol (51%) too low on average. No molecule tested an oxidation, fluoride's attack on Si, or any bond of Si or Ge but Si–O, and nothing tested HfO₂, ZrO₂, a low-k film or any III–V compound but AlN. For Si–O bonds, ωB97M-V's barriers are 13 kJ/mol (19%) too high on average for four methylsiloxanes with H₃O⁺ and OH⁻, but 30 (30%) too low against six etch rates of silica. In our own tests, three new searches in place of the one, with an earlier and less thorough way of following them up, moved 102 barriers by 4 kJ/mol (6%) on average, 13 of them by over 10, and by at most 26. Converging and vibrating the structures again in a triple-zeta basis on every atom moved 21 smaller cases' barriers by 1.2 kJ/mol (1.4%) on average, and by at most 4. The forces leave out the grid's response. Adding it, on a finer grid, moved 34 structures' free energies by 0.3 kJ/mol on average (0.4% of a typical barrier), and by at most 3.", "separate_reactants": {"about": "The zero of every level is the cluster alone at 1 mol/L, and the etchant together with its waters at 13.8 mol/L, which is pure water's 55.3 shared among such clusters, each in the continuum.", "cluster": {"centre": "Si2", "centre's_charge": 2.09, "centre's_neighbours": [{"atoms": "Si2–O3", "group": "OH, which leaves", "length_ang": 1.606, "bond_order": 0.8, "charge": -0.91, "hydrogen_bonds_accepted": 0}, {"atoms": "Si2–O1", "group": "OH", "length_ang": 1.606, "bond_order": 0.8, "charge": -0.91, "hydrogen_bonds_accepted": 0, "angle_from_the_leaving_atom": 106}, {"atoms": "Si2–F4", "group": "F", "length_ang": 1.599, "bond_order": 0.64, "charge": -0.58, "hydrogen_bonds_accepted": 0, "angle_from_the_leaving_atom": 112}, {"atoms": "Si2–F5", "group": "F", "length_ang": 1.599, "bond_order": 0.64, "charge": -0.58, "hydrogen_bonds_accepted": 0, "angle_from_the_leaving_atom": 112}], "highest_filled_eV": -12.436, "lowest_empty_eV": 0.574}, "etchant_with_its_waters": {"molecules": "4 H₂O", "highest_filled_eV": -11.552}}, "mechanism": "associative: the centre takes a new group, and the bond breaks afterwards", "lowest_path_found": [{"point": "the reactants' complex", "molecules": "SiH₂O₂F₂ + 4 H₂O", "free_energy_at_25_C_kJ_per_mol": {"ωB97M-V": 6.4, "PBE0-D3(BJ)": -0.1, "r²SCAN-D4": -1.4, "LC-ωPBE-D3(BJ)": 6.6, "CCSD(T)": 8.8, "ωB97M-V in C-PCM": 5.8}, "energy_without_thermal_terms_by_ωB97M-V_kJ_per_mol": -43.2, "centre": "Si2", "centre's_charge": 2.06, "centre's_neighbours": [{"atoms": "Si2–O5", "group": "OH, which leaves", "length_ang": 1.6, "bond_order": 0.83, "charge": -0.94, "hydrogen_bonds_accepted": 0}, {"atoms": "Si2–O1", "group": "OH", "length_ang": 1.609, "bond_order": 0.8, "charge": -0.92, "hydrogen_bonds_accepted": 1, "angle_from_the_leaving_atom": 117}, {"atoms": "Si2–F3", "group": "F", "length_ang": 1.602, "bond_order": 0.63, "charge": -0.58, "hydrogen_bonds_accepted": 0, "angle_from_the_leaving_atom": 107}, {"atoms": "Si2–F4", "group": "F", "length_ang": 1.604, "bond_order": 0.63, "charge": -0.59, "hydrogen_bonds_accepted": 0, "angle_from_the_leaving_atom": 112}]}, {"point": "saddle 1", "what": "Between the two ends of its descents, Si2–O8 forms.", "unstable_mode_per_cm": "12i", "that_mode_mostly_changes": ["Si2–O8"], "free_energy_at_25_C_kJ_per_mol": {"ωB97M-V": 25.2, "PBE0-D3(BJ)": 30.0, "r²SCAN-D4": 24.2, "LC-ωPBE-D3(BJ)": 30.7, "CCSD(T)": 29.3, "ωB97M-V in C-PCM": 28.5}, "energy_without_thermal_terms_by_ωB97M-V_kJ_per_mol": -29.2, "centre": "Si2", "centre's_charge": 2.01, "centre's_neighbours": [{"atoms": "Si2–O5", "group": "OH, which leaves", "length_ang": 1.613, "bond_order": 0.81, "charge": -0.93, "hydrogen_bonds_accepted": 0}, {"atoms": "Si2–O1", "group": "OH", "length_ang": 1.632, "bond_order": 0.76, "charge": -0.91, "hydrogen_bonds_accepted": 0, "angle_from_the_leaving_atom": 123}, {"atoms": "Si2–F3", "group": "F", "length_ang": 1.63, "bond_order": 0.58, "charge": -0.61, "hydrogen_bonds_accepted": 0, "angle_from_the_leaving_atom": 99}, {"atoms": "Si2–F4", "group": "F", "length_ang": 1.612, "bond_order": 0.61, "charge": -0.59, "hydrogen_bonds_accepted": 0, "angle_from_the_leaving_atom": 115}, {"atoms": "Si2–O8", "group": "OH₂", "length_ang": 2.377, "bond_order": 0.18, "charge": -0.77, "hydrogen_bonds_accepted": 0, "angle_from_the_leaving_atom": 87}]}, {"point": "intermediate 1", "what": "an adduct", "molecules": "SiH₄O₃F₂ + 3 H₂O", "free_energy_at_25_C_kJ_per_mol": {"ωB97M-V": 16.7, "PBE0-D3(BJ)": 17.4, "r²SCAN-D4": 12.8, "LC-ωPBE-D3(BJ)": 15.7, "CCSD(T)": 22.2, "ωB97M-V in C-PCM": 20.0}, "energy_without_thermal_terms_by_ωB97M-V_kJ_per_mol": -36.3, "centre": "Si2", "centre's_charge": 1.98, "centre's_neighbours": [{"atoms": "Si2–O5", "group": "OH, which leaves", "length_ang": 1.655, "bond_order": 0.73, "charge": -0.92, "hydrogen_bonds_accepted": 0}, {"atoms": "Si2–O1", "group": "OH", "length_ang": 1.669, "bond_order": 0.69, "charge": -0.89, "hydrogen_bonds_accepted": 1, "angle_from_the_leaving_atom": 123}, {"atoms": "Si2–F3", "group": "F", "length_ang": 1.634, "bond_order": 0.59, "charge": -0.6, "hydrogen_bonds_accepted": 0, "angle_from_the_leaving_atom": 121}, {"atoms": "Si2–F4", "group": "F", "length_ang": 1.692, "bond_order": 0.53, "charge": -0.64, "hydrogen_bonds_accepted": 0, "angle_from_the_leaving_atom": 94}, {"atoms": "Si2–O6", "group": "OH₂", "length_ang": 1.847, "bond_order": 0.43, "charge": -0.73, "hydrogen_bonds_accepted": 0, "angle_from_the_leaving_atom": 86}]}, {"point": "saddle 2", "what": "Between the two ends of its descents, H15 moves from O1 to O7.", "unstable_mode_per_cm": "538i", "that_mode_mostly_changes": ["O1–H15", "O7–H15"], "free_energy_at_25_C_kJ_per_mol": {"ωB97M-V": 29.2, "PBE0-D3(BJ)": 24.0, "r²SCAN-D4": 17.1, "LC-ωPBE-D3(BJ)": 26.1, "CCSD(T)": 38.0, "ωB97M-V in C-PCM": 32.9}, "energy_without_thermal_terms_by_ωB97M-V_kJ_per_mol": -26.4, "centre": "Si2", "centre's_charge": 1.98, "centre's_neighbours": [{"atoms": "Si2–O5", "group": "OH, which leaves", "length_ang": 1.673, "bond_order": 0.69, "charge": -0.89, "hydrogen_bonds_accepted": 1}, {"atoms": "Si2–O1", "group": "OH", "length_ang": 1.8, "bond_order": 0.48, "charge": -0.79, "hydrogen_bonds_accepted": 1, "angle_from_the_leaving_atom": 91}, {"atoms": "Si2–F3", "group": "F", "length_ang": 1.64, "bond_order": 0.59, "charge": -0.6, "hydrogen_bonds_accepted": 0, "angle_from_the_leaving_atom": 117}, {"atoms": "Si2–F4", "group": "F", "length_ang": 1.704, "bond_order": 0.52, "charge": -0.65, "hydrogen_bonds_accepted": 0, "angle_from_the_leaving_atom": 92}, {"atoms": "Si2–O8", "group": "OH", "length_ang": 1.671, "bond_order": 0.69, "charge": -0.89, "hydrogen_bonds_accepted": 1, "angle_from_the_leaving_atom": 122}], "other_changing_bonds": [{"atoms": "O1–H15", "length_ang": 1.214, "bond_order": 0.41}, {"atoms": "O7–H15", "length_ang": 1.202, "bond_order": 0.42}]}, {"point": "intermediate 2", "what": "an adduct", "molecules": "SiH₃O₃F₂⁻ + H₃O⁺ + 2 H₂O", "free_energy_at_25_C_kJ_per_mol": {"ωB97M-V": 27.7, "PBE0-D3(BJ)": 25.7, "r²SCAN-D4": 18.1, "LC-ωPBE-D3(BJ)": 26.6, "CCSD(T)": 37.5, "ωB97M-V in C-PCM": 38.6}, "energy_without_thermal_terms_by_ωB97M-V_kJ_per_mol": -36.6, "centre": "Si2", "centre's_charge": 1.96, "centre's_neighbours": [{"atoms": "Si2–O5", "group": "OH, which leaves", "length_ang": 1.698, "bond_order": 0.64, "charge": -0.86, "hydrogen_bonds_accepted": 1}, {"atoms": "Si2–O1", "group": "OH", "length_ang": 1.667, "bond_order": 0.72, "charge": -0.92, "hydrogen_bonds_accepted": 0, "angle_from_the_leaving_atom": 121}, {"atoms": "Si2–F3", "group": "F", "length_ang": 1.725, "bond_order": 0.49, "charge": -0.66, "hydrogen_bonds_accepted": 0, "angle_from_the_leaving_atom": 90}, {"atoms": "Si2–F4", "group": "F", "length_ang": 1.711, "bond_order": 0.47, "charge": -0.63, "hydrogen_bonds_accepted": 1, "angle_from_the_leaving_atom": 89}, {"atoms": "Si2–O6", "group": "OH", "length_ang": 1.684, "bond_order": 0.67, "charge": -0.89, "hydrogen_bonds_accepted": 1, "angle_from_the_leaving_atom": 116}]}, {"point": "saddle 3", "what": "Between the two ends of its descents, H15 moves from O7 to O5.", "unstable_mode_per_cm": "506i", "that_mode_mostly_changes": ["O5–H15", "O7–H15"], "free_energy_at_25_C_kJ_per_mol": {"ωB97M-V": 29.1, "PBE0-D3(BJ)": 23.8, "r²SCAN-D4": 16.9, "LC-ωPBE-D3(BJ)": 26.0, "CCSD(T)": 38.0, "ωB97M-V in C-PCM": 32.9}, "energy_without_thermal_terms_by_ωB97M-V_kJ_per_mol": -26.0, "centre": "Si2", "centre's_charge": 1.98, "centre's_neighbours": [{"atoms": "Si2–O5", "group": "OH, which leaves", "length_ang": 1.798, "bond_order": 0.49, "charge": -0.79, "hydrogen_bonds_accepted": 1}, {"atoms": "Si2–O1", "group": "OH", "length_ang": 1.671, "bond_order": 0.69, "charge": -0.89, "hydrogen_bonds_accepted": 1, "angle_from_the_leaving_atom": 87}, {"atoms": "Si2–F3", "group": "F", "length_ang": 1.705, "bond_order": 0.52, "charge": -0.65, "hydrogen_bonds_accepted": 0, "angle_from_the_leaving_atom": 177}, {"atoms": "Si2–F4", "group": "F", "length_ang": 1.64, "bond_order": 0.59, "charge": -0.6, "hydrogen_bonds_accepted": 0, "angle_from_the_leaving_atom": 88}, {"atoms": "Si2–O8", "group": "OH", "length_ang": 1.674, "bond_order": 0.69, "charge": -0.89, "hydrogen_bonds_accepted": 1, "angle_from_the_leaving_atom": 91}], "other_changing_bonds": [{"atoms": "O5–H15", "length_ang": 1.222, "bond_order": 0.41}, {"atoms": "O7–H15", "length_ang": 1.195, "bond_order": 0.43}]}, {"point": "intermediate 3", "what": "an adduct", "molecules": "SiH₄O₃F₂ + 3 H₂O", "free_energy_at_25_C_kJ_per_mol": {"ωB97M-V": 17.5, "PBE0-D3(BJ)": 18.2, "r²SCAN-D4": 13.5, "LC-ωPBE-D3(BJ)": 16.4, "CCSD(T)": 23.1, "ωB97M-V in C-PCM": 20.6}, "energy_without_thermal_terms_by_ωB97M-V_kJ_per_mol": -36.3, "centre": "Si2", "centre's_charge": 1.98, "centre's_neighbours": [{"atoms": "Si2–O5", "group": "OH₂, which leaves", "length_ang": 1.847, "bond_order": 0.43, "charge": -0.72, "hydrogen_bonds_accepted": 0}, {"atoms": "Si2–O1", "group": "OH", "length_ang": 1.655, "bond_order": 0.73, "charge": -0.92, "hydrogen_bonds_accepted": 0, "angle_from_the_leaving_atom": 86}, {"atoms": "Si2–F3", "group": "F", "length_ang": 1.634, "bond_order": 0.59, "charge": -0.6, "hydrogen_bonds_accepted": 0, "angle_from_the_leaving_atom": 86}, {"atoms": "Si2–F4", "group": "F", "length_ang": 1.692, "bond_order": 0.53, "charge": -0.64, "hydrogen_bonds_accepted": 0, "angle_from_the_leaving_atom": 177}, {"atoms": "Si2–O8", "group": "OH", "length_ang": 1.668, "bond_order": 0.69, "charge": -0.89, "hydrogen_bonds_accepted": 1, "angle_from_the_leaving_atom": 89}], "imaginary_modes_counted_as_real_per_cm": ["89i"]}, {"point": "saddle 4", "what": "Between the two ends of its descents, Si2–O5 breaks.", "unstable_mode_per_cm": "15i", "that_mode_mostly_changes": ["Si2–O5"], "free_energy_at_25_C_kJ_per_mol": {"ωB97M-V": 24.6, "PBE0-D3(BJ)": 29.7, "r²SCAN-D4": 23.8, "LC-ωPBE-D3(BJ)": 30.4, "CCSD(T)": 28.1, "ωB97M-V in C-PCM": 27.9}, "energy_without_thermal_terms_by_ωB97M-V_kJ_per_mol": -28.8, "centre": "Si2", "centre's_charge": 2.01, "centre's_neighbours": [{"atoms": "Si2–O5", "group": "OH₂, which leaves", "length_ang": 2.383, "bond_order": 0.18, "charge": -0.77, "hydrogen_bonds_accepted": 0}, {"atoms": "Si2–O1", "group": "OH", "length_ang": 1.631, "bond_order": 0.76, "charge": -0.91, "hydrogen_bonds_accepted": 0, "angle_from_the_leaving_atom": 81}, {"atoms": "Si2–F3", "group": "F", "length_ang": 1.612, "bond_order": 0.61, "charge": -0.59, "hydrogen_bonds_accepted": 0, "angle_from_the_leaving_atom": 78}, {"atoms": "Si2–F4", "group": "F", "length_ang": 1.63, "bond_order": 0.58, "charge": -0.61, "hydrogen_bonds_accepted": 0, "angle_from_the_leaving_atom": 174}, {"atoms": "Si2–O8", "group": "OH", "length_ang": 1.613, "bond_order": 0.81, "charge": -0.93, "hydrogen_bonds_accepted": 0, "angle_from_the_leaving_atom": 87}]}, {"point": "the products' complex", "molecules": "SiH₂O₂F₂ + 4 H₂O", "free_energy_at_25_C_kJ_per_mol": {"ωB97M-V": 6.6, "PBE0-D3(BJ)": 0.2, "r²SCAN-D4": -1.2, "LC-ωPBE-D3(BJ)": 6.9, "CCSD(T)": 8.7, "ωB97M-V in C-PCM": 5.9}, "energy_without_thermal_terms_by_ωB97M-V_kJ_per_mol": -43.3, "centre": "Si2", "centre's_charge": 2.06, "centre's_neighbours": [{"atoms": "Si2–O5", "group": "OH₂, which leaves", "length_ang": 3.69, "bond_order": 0, "charge": -0.76, "hydrogen_bonds_accepted": 1}, {"atoms": "Si2–O1", "group": "OH", "length_ang": 1.609, "bond_order": 0.8, "charge": -0.92, "hydrogen_bonds_accepted": 1}, {"atoms": "Si2–F3", "group": "F", "length_ang": 1.602, "bond_order": 0.63, "charge": -0.58, "hydrogen_bonds_accepted": 0}, {"atoms": "Si2–F4", "group": "F", "length_ang": 1.604, "bond_order": 0.63, "charge": -0.59, "hydrogen_bonds_accepted": 0}, {"atoms": "Si2–O7", "group": "OH", "length_ang": 1.599, "bond_order": 0.83, "charge": -0.94, "hydrogen_bonds_accepted": 0}]}], "barrier": {"at_25_C_kJ_per_mol": {"ωB97M-V": 29.2, "PBE0-D3(BJ)": 30.1, "r²SCAN-D4": 25.7, "LC-ωPBE-D3(BJ)": 30.7, "CCSD(T)": 38.0, "ωB97M-V in C-PCM": 38.6}, "range_over_the_methods_kJ_per_mol": 12.9, "that_range_as_percent_of_ωB97M-V's_barrier": 44, "by_ωB97M-V_it_runs": "from the separate reactants to saddle 2", "its_parts_by_ωB97M-V_kJ_per_mol": {"energy_in_a_vacuum": -27.5, "the_continuum": 1.1, "zero_point_energy": 7.2, "thermal_enthalpy": -5.5, "minus_T_times_entropy": 53.9}, "the_same_rise_by_the_structures'_B3LYP-D4_kJ_per_mol": 23.9}, "rates": [{"celsius": 25, "barrier_by_ωB97M-V_kJ_per_mol": 29.2, "log10_of_the_rate_per_second_in_pure_water": {"ωB97M-V": 7.7, "PBE0-D3(BJ)": 7.5, "r²SCAN-D4": 8.3, "LC-ωPBE-D3(BJ)": 7.4, "CCSD(T)": 6.1, "ωB97M-V in C-PCM": 6.0}}, {"celsius": 80, "barrier_by_ωB97M-V_kJ_per_mol": 39.4, "log10_of_the_rate_per_second_in_pure_water": {"ωB97M-V": 7.0, "PBE0-D3(BJ)": 7.2, "r²SCAN-D4": 8.0, "LC-ωPBE-D3(BJ)": 7.1, "CCSD(T)": 5.7, "ωB97M-V in C-PCM": 5.7}}, {"celsius": 160, "barrier_by_ωB97M-V_kJ_per_mol": 54.3, "log10_of_the_rate_per_second_in_pure_water": {"ωB97M-V": 6.4, "PBE0-D3(BJ)": 6.8, "r²SCAN-D4": 7.5, "LC-ωPBE-D3(BJ)": 6.7, "CCSD(T)": 5.3, "ωB97M-V in C-PCM": 5.3}}], "other_saddles_or_held_points": {"about": "These are the structures' own B3LYP-D4 energies, with no thermal terms, above the reactants' complex. None is on the paths above.", "list": [{"between": ["the reactants' complex", "intermediate 3"], "is_a_saddle": true, "energy_kJ_per_mol": 72.1, "changing_bonds_ang": ["O–H 1.37", "O–H 1.57", "O–H 1.03", "O–H 1.09"]}, {"between": ["the products' complex", "intermediate 1"], "is_a_saddle": true, "energy_kJ_per_mol": 72.2, "changing_bonds_ang": ["O–H 1.57", "O–H 1.03", "O–H 1.09", "O–H 1.37"]}]}, "starts_in_the_search": 32471, "doubts": ["Some of these results are doubtful; see the notes after them."], "series": ["Si–OH, with OH or F on the centre, in which what changes is the number of F groups on the centre", "Si(OH)F₂–OH with each etchant"], "structures_ang": {"the separate cluster": ["O 0.055 1.149 -0.983", "Si -0.096 0.006 0.135", "O 0.892 -1.186 -0.295", "F 0.244 0.556 1.598", "F -1.608 -0.497 0.266", "H -0.466 1.967 -0.954", "H 0.980 -1.995 0.233"], "the reactants' complex": ["O 0.318 1.319 1.129", "Si 1.586 0.446 1.593", "F 1.982 0.773 3.111", "F 2.837 0.994 0.751", "O 1.446 -1.144 1.489", "O -1.434 -0.452 -1.504", "O -0.058 1.897 -1.628", "O -2.061 0.277 1.060", "O 0.381 -2.274 -0.602", "H -0.614 0.920 1.182", "H 1.044 -1.581 0.668", "H -2.038 -0.611 -2.245", "H -0.955 0.393 -1.705", "H 0.184 1.843 -0.680", "H 0.786 1.870 -2.104", "H -2.168 -0.492 1.641", "H -2.001 -0.090 0.144", "H 1.042 -2.437 -1.292", "H -0.275 -1.652 -1.008"], "saddle 1": ["O -1.929 -2.079 -0.686", "Si -0.484 -1.712 -1.350", "F -0.740 -2.396 -2.808", "F 0.753 -2.630 -0.876", "O -0.090 -0.224 -1.834", "O -1.358 1.518 1.384", "O 2.451 0.096 0.956", "O -0.109 -0.940 0.866", "O 0.752 1.861 -0.339", "H -2.037 -1.876 0.254", "H 0.213 0.505 -1.236", "H -2.253 1.657 1.033", "H -1.385 1.860 2.292", "H 2.057 0.837 0.444", "H 3.067 -0.334 0.343", "H -0.598 -0.120 1.099", "H 0.842 -0.696 0.967", "H 0.844 2.708 -0.801", "H 0.006 1.965 0.295"], "intermediate 1": ["O 0.757 -0.085 1.298", "Si -0.538 0.966 1.248", "F -0.176 2.538 0.987", "F -0.534 1.210 2.922", "O -2.110 0.448 1.214", "O -0.567 0.791 -0.591", "O 0.799 -2.523 -0.028", "O -1.198 -1.528 -1.572", "O 1.630 1.462 -1.858", "H 1.111 -0.231 2.189", "H -2.528 0.383 2.085", "H -0.871 -0.099 -0.975", "H 0.274 1.060 -1.075", "H 0.878 -1.661 0.445", "H 1.630 -2.622 -0.517", "H -2.055 -1.861 -1.263", "H -0.515 -2.043 -1.069", "H 1.611 2.382 -2.167", "H 2.404 1.413 -1.274"], "saddle 2": ["O -1.016 0.879 -0.651", "Si 0.712 1.352 -0.816", "F 0.227 2.605 -1.757", "F 2.325 1.883 -0.957", "O 1.051 -0.092 -1.590", "O -0.342 -0.195 2.738", "O -1.628 -1.092 0.603", "O 0.756 1.495 0.848", "O 0.107 -2.554 -0.764", "H -1.525 0.901 -1.477", "H 0.472 -1.723 -1.153", "H -0.887 0.295 3.372", "H 0.055 0.489 2.148", "H -1.228 -0.896 1.501", "H -1.352 -0.107 -0.028", "H 1.622 1.771 1.186", "H 1.975 -0.180 -1.868", "H -0.273 -3.043 -1.510", "H -1.049 -1.789 0.176"], "intermediate 2": ["O 1.738 2.325 -1.121", "Si 1.188 0.790 -0.775", "F 2.675 0.086 -1.292", "F -0.288 1.471 -0.237", "O 1.386 0.111 0.769", "O 0.318 -0.125 -1.890", "O -1.972 1.103 1.883", "O -1.445 -1.871 -0.649", "O -0.697 -1.118 1.678", "H 2.636 2.342 -1.482", "H 2.207 -0.395 0.869", "H 0.881 -0.665 -2.464", "H -0.856 -1.284 -1.185", "H -1.488 1.434 1.096", "H -2.908 1.092 1.627", "H -1.204 -2.778 -0.897", "H -1.047 -1.523 0.795", "H 0.185 -0.676 1.405", "H -1.308 -0.318 1.868"], "saddle 3": ["O 1.530 1.033 0.364", "Si 0.024 1.471 0.940", "F 0.240 3.082 0.428", "F -0.166 1.994 2.483", "O -0.148 -0.215 1.542", "O 2.329 -1.343 -0.805", "O -0.082 -2.074 -0.001", "O -1.363 1.299 0.018", "O -1.853 -0.902 -1.582", "H 2.000 1.757 -0.076", "H -0.873 -0.352 2.171", "H 2.129 -0.457 -0.420", "H 0.819 -1.957 -0.425", "H 2.449 -1.187 -1.755", "H -0.120 -1.173 0.784", "H -1.780 -0.085 -1.032", "H -1.608 2.099 -0.471", "H -0.758 -1.791 -0.685", "H -2.769 -1.201 -1.480"], "intermediate 3": ["O 0.865 1.568 1.737", "Si 1.479 0.524 0.609", "F 2.418 -0.733 1.064", "F 2.844 1.476 0.304", "O 0.039 -0.562 1.008", "O -1.626 0.935 -1.805", "O -2.332 0.467 0.774", "O 0.992 0.534 -0.987", "O -0.124 -2.796 -0.361", "H 1.379 2.381 1.850", "H -0.682 0.745 -1.593", "H -1.902 0.219 -2.398", "H -2.231 0.708 -0.184", "H -2.445 1.308 1.244", "H -0.886 -0.140 0.982", "H 0.336 -3.539 0.061", "H 1.580 1.030 -1.578", "H 0.308 -2.696 -1.224", "H -0.013 -1.429 0.498"], "saddle 4": ["O -2.775 -0.121 -0.918", "Si -1.444 -0.731 -1.637", "F -1.195 -2.308 -1.417", "F -2.030 -0.800 -3.156", "O -0.733 -0.822 0.636", "O 1.771 0.958 -0.160", "O 1.875 -1.725 0.505", "O -0.119 0.146 -1.914", "O -0.112 1.705 1.692", "H -2.763 -0.057 0.048", "H 0.146 -1.268 0.679", "H 1.237 1.383 0.550", "H 2.388 1.631 -0.484", "H 2.336 -1.910 1.337", "H 2.085 -0.788 0.295", "H -0.582 0.054 1.054", "H 0.543 0.410 -1.226", "H -0.697 2.448 1.474", "H 0.070 1.792 2.641"], "the products' complex": ["O 0.526 -1.445 -0.804", "Si -0.696 -2.211 -0.092", "F -1.198 -3.445 -0.983", "F -0.079 -2.914 1.210", "O 0.120 0.735 -2.158", "O -1.791 1.066 1.228", "O -1.992 -1.339 0.254", "O 2.264 0.023 0.888", "O 0.550 2.030 0.214", "H 0.339 -0.640 -1.393", "H 0.219 1.359 -1.398", "H 1.808 -0.608 0.293", "H -0.942 1.475 0.921", "H -1.735 1.057 2.196", "H -1.907 -0.410 0.647", "H -0.795 0.839 -2.461", "H 3.173 0.074 0.554", "H 1.273 1.422 0.516", "H 0.865 2.934 0.367"]}, "notes_on_the_results": {"doubts": ["For saddle 1: the surface is so flat that the vibrations don't confirm it as a saddle.", "For saddle 4: the surface is so flat that the vibrations don't confirm it as a saddle."]}, "run_times": ["search by a learned potential (OrbMol-v2) plus a model of solvation, 4 runs (12 to 19 atoms): 287 to 1,201 s each on 16 vCPUs (AMD EPYC, Intel Xeon).", "convergence of saddles, with the descents to their ends, by B3LYP-D4 in C-PCM water, in PySCF, 12 runs (19 atoms): 266 to 1,052 s each on 8 vCPUs (AMD EPYC, Intel Xeon).", "relaxation of the lowest candidates by B3LYP-D4 in C-PCM water, in PySCF, 9 runs (19 atoms): 118 to 316 s each on 8 vCPUs (AMD EPYC, Intel Xeon).", "vibrations by B3LYP-D4 in C-PCM water, in PySCF, 9 runs (19 atoms): 215 to 418 s each on 16 vCPUs (AMD EPYC, Intel Xeon).", "def2-TZVPD single points in PySCF, in four functionals in SMD water, and in ωB97M-V also in C-PCM and a vacuum, 15 runs (3 to 19 atoms): 18 to 508 s each on 4 vCPUs (AMD EPYC, Intel Xeon).", "search by a learned potential (OrbMol-v2) plus a model of solvation, 2 runs (3 to 7 atoms): 10 to 118 s each on 4 vCPUs (AMD EPYC).", "relaxation of the lowest candidates by B3LYP-D4 in C-PCM water, in PySCF, 3 runs (3 to 12 atoms): 17 to 133 s each on 4 vCPUs (AMD EPYC).", "vibrations by B3LYP-D4 in C-PCM water, in PySCF, 3 runs (3 to 12 atoms): 7 to 235 s each on 4 vCPUs (AMD EPYC, Intel Xeon)."]}